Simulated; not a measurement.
{"reaction": "WCl5 + Si(NH2)(OSiH3)3 → W(NH2)Cl4 + SiCl(OSiH3)3", "site": "Si(NH2)(OSiH3)3 stands for an amino group on oxide. The surface is silicon oxynitride.", "what": "Exchange. It breaks W–Cl and Si–N, and makes W–N and Si–Cl.", "about": "In area-selective deposition, unwanted growth often starts at a few sites or flaws of the surface that should stay bare. This is one first reaction at such a site, of a precursor, a fragment of one, an inhibitor, a co-reactant or a by-product. The second reactant is a small molecule that stands for one site of a surface, and its other groups only cap the bonds that would go on into the solid. It's free in the gas, so it lacks the solid's stiffness, crowding and neighbouring sites, and a cap that bends round and binds can set a value or a trend. Each molecule is taken as a monomer, though some dimerise, as many of Al's do. The entropies and rates are those of two free molecules, so they don't give a chance of sticking to a surface. The reaction was listed by rule, so the same pair may react faster in another way, and its molecules may never have been made. A complex may be held by a cap, and needn't be the lowest. Formulas show which atoms were joined at the start, and no multiple bonds.", "method": {"program": "PySCF 2.15.1, in Gaussian basis sets with density fitting. Elements beyond Kr have scalar-relativistic core potentials, and lighter ones no relativity.", "search": "The learned potential OrbMol-v2 searched each molecule's shapes, conformers and spins. It sought the path from random guesses with the bonds half made, and by drawing the free molecules together, and followed each saddle down on both sides. Isomers of one complex are taken to interconvert freely.", "structures": "The lowest few forms of each molecule and the lowest path's saddles were relaxed in ωB97X-D3(BJ), in def2-TZVP with def2-SVP on C and H. So were that path's intermediates, and the reactants' complex and the deepest one where the potential binds them by over 34 kJ/mol, in one whole spin. That functional also gave the harmonic vibrations (by finite differences), the dipoles, the Mayer bond orders and the Hirshfeld charges, whose free atoms are spherical, spin-restricted Hartree–Fock ones.", "energies": "Single points on those structures in def2-TZVPD, with no counterpoise correction. ωB97M-V is the main method, and each molecule has the spin that is lowest in it. Open shells are unrestricted, and so is a singlet saddle, pair's complex or molecule with a partly filled d shell, where ωB97X-D3(BJ) finds that lower. Those states were tested for stability only in that functional, from which the others start. The d⁰ molecules of Cr, Ru and Os were tested too, unless a doubt says otherwise, but are taken as open shells only where all four functionals prefer that by 8 kJ/mol or more, since exact exchange favours it. Other singlet molecules are restricted and untested. r²SCAN has no exact exchange, and usually puts barriers too low. Spin–orbit coupling is left out, but for the levels of free O, OH and halogen atoms, which are from separate first-order PBE0 runs in our DFT code.", "CCSD(T)": "On restricted Hartree–Fock orbitals with a frozen core, in def2-TZVPP, plus MP2's change on going to def2-QZVPP. It isn't extrapolated to a complete basis. Transition metals' outer s and p shells, and the d shells of Ga to Br and In to I, are correlated in these valence bases with no counterpoise correction, which overbinds their saddles and complexes (by up to 26 kJ/mol, or 39%, in a few tests in MP2).", "thermal_terms": "Ideal gases at 1 bar, of rigid rotors with unscaled harmonic vibrations, each in one conformer. The entropy of modes under about 100 cm⁻¹ is damped by Grimme's formula. All the methods share these terms.", "rates": "Transition-state theory from the free reactants over each saddle, with Eckart's tunnelling. That is in series with their meeting, as hard spheres 5 Å across, and with the products' parting, by detailed balance with such a meeting (or for a single product, with its falling apart at kT/h). They're forward rates, in the limit of high pressure, with any complex in a steady state. An error of 10 kJ/mol changes one eightfold at 300 °C. The shared entropies' error can be tenfold too, and isn't in the spread."}, "known_errors": ["Against measurements on small molecules, ωB97M-V missed three of our five marks. Its reaction enthalpies are off by 7 kJ/mol on average (8%) in 27 cases with no transition metal, which passed, and by 20 (24%) in 14 with one, which missed. Its 16 rates of abstraction are off threefold on average, which passed. Its 12 other rates are off twentyfold, and their changes between like cases by 106%, which missed. The worst are its only two of transition metals: Ti(NMe2)4 with NH3 is ten million times too slow, for no known reason, and Fe(CO)4 with H2, which changes spin, 20,000 times too fast. Its 20 activation energies are off by 7 kJ/mol (42%), which missed. In that order CCSD(T), which lacks that Ti case, is off by 6%, 16%, elevenfold, eightfold and 21%. Four more cases have no calculated rate. Nearly all the rates are of silanes and germanes, and none is of Mo, W, Ru, Rh or Ir, nor of an exchange between centres, a silylation, an addition to an oxo or a transfer of O.", "In 47 random cases with a rate, most of them small, a separate search from other random starts gave one over ten times higher in 1 (2%), by 300,000 times, and over ten times lower in 2.", "DFT refines only the potential's lowest saddle for a stage, unless that fails. ", "No site's model was checked against a measurement on a surface. So a small difference between two sites may be chance."], "molecules": {"WCl5": {"spin": "doublet", "reacting_bonds": ["W–Cl 2.30 Å, order 1.10"], "charges_e": ["W +0.51"], "dipole_D": 0.77, "symmetry_number": 6}, "Si(NH2)(OSiH3)3": {"spin": "singlet", "reacting_bonds": ["Si–N 1.70 Å, order 1.31"], "charges_e": ["Si +0.58"], "dipole_D": 1.16, "symmetry_number": 1}, "W(NH2)Cl4": {"spin": "doublet", "reacting_bonds": ["W–N 1.89 Å, order 1.41"], "charges_e": ["W +0.55"], "dipole_D": 2.42, "symmetry_number": 2}, "SiCl(OSiH3)3": {"spin": "singlet", "reacting_bonds": ["Si–Cl 2.06 Å, order 1.12"], "charges_e": ["Si +0.57"], "dipole_D": 0.12, "symmetry_number": 3}}, "reaction_enthalpy_at_298_K_kJ_mol": {"ωB97M-V": -56.7, "PW6B95-D3(BJ)": -50.3, "PBE0-D3(BJ)": -53.4, "r²SCAN-D4": -52.4, "CCSD(T)": -59.4, "range": "9.1 kJ/mol, 17% of their mean size", "signs": "agree"}, "of_which_zero_point_kJ_mol": 2.7, "reaction_entropy_at_298_K_J_mol_K": -2.3, "ωB97M-V_reaction_free_energy_at_1_bar_kJ_mol": {"100 °C": -55.7, "200 °C": -55.2, "300 °C": -54.6, "400 °C": -53.9}, "paths": [{"whole_spin": "doublet", "tries": 224, "path": "The lowest found. A lower one may exist.", "stages": [{"saddle_between": "the reactants' complex and the products' complex, by descents on the potential, whose saddle is like this one", "imaginary_mode_cm-1": "217i", "enthalpy_over_the_free_reactants_at_298_K_kJ_mol": {"ωB97M-V": -8.3, "PW6B95-D3(BJ)": -8.3, "PBE0-D3(BJ)": -6.8, "r²SCAN-D4": 2.0, "range": "10.3 kJ/mol, of values near zero", "signs": "too near zero to tell"}, "of_which_zero_point_kJ_mol": 7.0, "entropy_at_298_K_J_mol_K": -215.1, "parting": ["W–Cl 2.62 Å, order 0.38", "Si–N 2.33 Å, order 0.42"], "forming": ["W–N 2.00 Å, order 0.96", "Si–Cl 2.13 Å, order 0.84"], "charge_on_the_first_reactants_atoms_e": 0.0, "spin_on_them": 1.0, "structure_Å": "W 0.00 0.00 0.00; Cl -1.33 -1.15 -1.93; Cl 0.45 -2.10 0.85; Cl 1.58 -0.08 -1.62; Cl -0.91 2.02 -0.65; Cl 1.15 0.99 1.66; N -1.82 -0.32 0.76; H -1.92 -1.06 1.44; H -2.38 0.49 0.99; Si -3.21 -1.13 -0.93; O -3.86 0.34 -0.73; Si -4.47 1.38 -1.87; H -5.86 1.00 -2.21; H -4.44 2.74 -1.29; H -3.63 1.32 -3.09; O -4.08 -1.71 -2.21; Si -3.99 -2.37 -3.71; H -2.84 -3.31 -3.80; H -5.26 -3.09 -3.97; H -3.81 -1.29 -4.72; O -3.44 -2.28 0.18; Si -4.23 -3.74 0.01; H -4.00 -4.49 1.26; H -3.66 -4.49 -1.14; H -5.68 -3.52 -0.20"}], "lowest_complexes_found": [{"what": "the reactants' complex", "enthalpy_over_the_free_reactants_at_298_K_kJ_mol": {"ωB97M-V": -117.0, "PW6B95-D3(BJ)": -121.9, "PBE0-D3(BJ)": -116.1, "r²SCAN-D4": -106.9, "range": "15.0 kJ/mol, 13% of their mean size", "signs": "agree"}, "entropy_at_298_K_J_mol_K": -207.0, "parting": ["W–Cl 2.34 Å, order 0.97", "Si–N 1.78 Å, order 0.98"], "forming": ["W–N 2.26 Å, order 0.49", "Si–Cl 3.40 Å, order 0.05"], "charge_on_the_first_reactants_atoms_e": -0.11, "spin_on_them": 0.98}]}], "rates": {"°C": [100, 200, 300, 400], "log10_rate_constant_cm3_per_molecule_and_s": {"ωB97M-V": [-16.5, -16.6, -16.6, -16.6], "PW6B95-D3(BJ)": [-16.5, -16.6, -16.6, -16.6], "PBE0-D3(BJ)": [-16.7, -16.7, -16.7, -16.7], "r²SCAN-D4": [-17.9, -17.7, -17.5, -17.4], "range": [1.4, 1.1, 0.9, 0.8]}, "ωB97M-V_log10_chance_per_collision": [-6.8, -6.9, -7.0, -7.0], "ωB97M-V_limited_at_300_°C_by": "a saddle", "ωB97M-V_tunnelling_factor_at_the_highest_saddle": [1.0, 1.0, 1.0, 1.0]}, "doubts": ["An open 5d shell has strong spin–orbit coupling, which is left out, and can move these energies by tens of kJ/mol.", "Some of these results are doubtful; see the notes after them."], "notes_on_the_results": {"doubts": ["Its highest saddle lies below the free reactants in electronic energy, where transition-state theory overstates the rate. No barrier was sought on the way into the complex before it."]}, "run_times": ["search over shapes, conformers and spins, with the learned potential OrbMol-v2, 4 runs (6 to 19 atoms): 28 to 65 s each on 4 vCPUs (AMD EPYC, Intel Xeon).", "ωB97X-D3(BJ) relaxations and vibrations, and single points in four functionals, in PySCF, 4 runs (6 to 19 atoms): 846 to 1,793 s each on 16 vCPUs (AMD EPYC).", "search for a reaction's path, with the learned potential OrbMol-v2, 2 runs (25 atoms): 1,325 to 1,945 s each on 16 vCPUs (AMD EPYC).", "ωB97X-D3(BJ) saddle search and vibrations, and single points in four functionals, in PySCF (25 atoms): 9,195 s on 32 vCPUs (AMD EPYC).", "ωB97X-D3(BJ) relaxation of a complex, its vibrations, and single points in four functionals, in PySCF (25 atoms): 11,610 s on 32 vCPUs (AMD EPYC).", "CCSD(T) in a triple-zeta basis, and MP2 in that and a quadruple-zeta one, in PySCF, 2 runs (6 to 8 atoms): 3,514 to 5,439 s each on 16 vCPUs (AMD EPYC).", "CCSD(T) in a triple-zeta basis, and MP2 in that and a quadruple-zeta one, in PySCF, 2 runs (17 to 19 atoms): 2,219 to 2,468 s each on 32 vCPUs (AMD EPYC)."]}